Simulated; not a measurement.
{"series": "Thermal ALD from Mo(PhEt)2 and N2H4", "what_changes": "the film or its face", "about": "These values are gathered from the members' own records, and the series may have further members that aren't given here. A pair of members is compared in the methods that have both. The methods disagree on it if two put it in opposite orders, each by more than any stated margin, and it's otherwise too close to tell if one is within that margin. Signs are counted likewise. A percentage is null where the mean size is within the margin. Agreement between methods doesn't show that they're right.", "quantities": [{"quantity": "the lowest temperature at which the precursor by itself goes on depositing its metal, or a carbide, nitride, oxide or phosphide of it, in K", "methods_and_checks": ["Our own mean-field simulations of thermal ALD on one face of the film, every 25 °C from 50 to 650 °C, with rate constants from plane-wave DFT: rev-vdW-DF2's structures and vibrations, and each functional's single points. Doses are 10 Pa of the precursor for 2 s and 100 Pa of each co-reactant for 10 s. optB88-vdW is close kin to rev-vdW-DF2, and RPBE has no dispersion, which can give a molecule a false barrier to landing. The model has only the film's own surface and buries free carbon only where a quantity says so, so it can miss the decomposition that ends a real window. It assumes that by-products never return, so that an uphill cycle can run, that a dose of Si or B limits itself, and that just one layer of a compound film can react in a cycle, and mixes freely. It also assumes that H and a co-reactant's own species don't crowd the precursor's, though in DFT's layers they do. Many windows rest on that, so a note gives rev-vdW-DF2's value with shared crowding where it differs. Each cycle has its own list of steps, whose choice can change a carbon-bearing precursor's growth hundreds of times, and decide whether there is any. A full layer can jam, since a step's products need their whole size in it, which can give a false lack of growth. Growth can be very sensitive to those sizes: making one residue 7% smaller cut one cycle's a hundredfold, and giving fragments that differ only in H their own sizes, in place of one, moved some onsets by over 200 K, in several functionals alike. Growth counts as the film's where it's near its composition, the precursor doesn't go on depositing with its residues, and no one foreign solid stays favoured, with over one atom a nm² of its foreign elements on the face, through all the doses (in unlimited growth, the precursor's) of the last cycle, or of most of the last ones where they swing. One usually is after some dose, so a real film may be impure. Growth doesn't count as self-limited where a longer dose of the precursor, or of a co-reactant with Al or Zn, was found to raise the deposit steeply, to several layers. All four functionals put every checked deposition from a halide, a carbonyl or RuO4 too far uphill, by about half of its enthalpy's mean size, so a lack of growth, or etching, may be false even where they agree. This model missed our pass mark against published processes (70% of each outcome right, and temperatures within 50 K, better than guessing their median and 75% in order). So did an earlier version, whose cases guided its changes. It ran at its own doses, on flat faces, and is fitted to no case, but wasn't built blind to any. Growth counted, self-limited or not, at any temperature that the paper tried, unless one foreign solid stayed favoured. The figures are rev-vdW-DF2's. Its new cases are too few for a pass. Of 6 processes that grew the metal, it grew it in 3, but all of those are just old cases with one more dose. In 6 that grew an oxide or a nitride, it grew no metal, but nothing else either. For 7 precursors, its temperatures of decomposition were a mean 219 K from the published ones (42% of the absolute temperature; +162 K with its sign), or 120 K (23%; +40 K) if their carbon can become graphite, against 85 K for guessing their median. Many of the published ones are only upper bounds, and one is disputed. On the old cases, which are no test of the changes, it grew the metal in 19 of the 24 that did (RPBE in 4, and rev-vdW-DF2 in 2 if every adsorbate crowds every other), and wrongly in 3 of the 11 that didn't. It was off by 78 K (16%; +58 K) in 18 lowest reported temperatures of growth, against 47 K for guessing, and by 267 K (50%; +255 K) in 8 of decomposition, or 126 K (24%; +37 K) with graphite, against 86 K. Temperatures outside 50 to 650 °C count as those ends, and without graphite 9 of the 15 precursors didn't decompose below 650 °C. Most of the processes that grew the metal burn the ligands of Ru, Rh or Ir, and none confirms the model's growth from a chloride, or of a silicide or an aluminide. The model also missed our pass mark on published processes for Co, Cu, Ni, Pt, W and four nitrides, with no silicide or aluminide among them. They were listed beforehand, but the model was then changed after runs on closely related cycles, and a few weren't calculated. In rev-vdW-DF2 it grew the metal in 13 of 15 that did (7 if every adsorbate crowds every other, and 4 in RPBE), though two of those were only a Cu precursor's own decomposition. The count stayed at 13 until more of nitrogen's steps were added, which made it 14, but that came after these results had been seen, so the gain is no test. It grew the metal in just 2 of 12 more that had been set aside as poorer tests. It grew a conducting nitride in 2 of 10 that did, and only from 450 °C. Of 28 that gave an oxide, another nitride or nothing, it wrongly grew the conductor in 11 (4 with that crowding), and nothing in 14. With O₂ or O₃ as the only co-reactant, all 12 processes of Co, Cu, Ni and W really gave oxides, but it gave the metal in 7. It was off by a mean 122 K (23% of the absolute temperature; +89 K with its sign) in 11 lowest reported temperatures of growth, most of all on the nitrides, against 79 K for guessing their median. In 11 temperatures of decomposition, many only bounds and none on Cu or Ni, it was off by 264 K (51%; +264 K), or 135 K (26%; +84 K) with graphite, against 66 K. Those figures count as 650 °C the 2 that didn't grow below that, and the 7 that didn't decompose (1 with graphite)."], "members": [{"member": "Mo(110)", "note": "No temperature can be given in r²SCAN+rVV10 and RPBE. With shared crowding, 873 K. The precursor's carbon has no sink in the model's main runs, so any that stays shuts the face, and limits the growth by assumption. A lack of deposition by the precursor alone, or a window's upper end, is therefore no sign that it's stable. In the other limit, if its carbon can also become graphite with no barrier, which may be too easy, the precursor alone first goes on depositing at 200 °C in rev-vdW-DF2. Only bare C atoms and chains become graphite, so any other fragments can jam the face, and delay that by over 100 K.", "rev-vdW-DF2": 923.0, "optB88-vdW": 898.0}, {"member": "Mo(111)", "note": "No temperature can be given in RPBE. Perhaps lower in rev-vdW-DF2 and r²SCAN+rVV10. As the precursor lands, a ligand already lets go of much of its hold on the metal, so its binding includes that, and its first barriers aren't those of the whole molecule. Whether a search finds such a form is partly chance, and can make similar precursors' binding differ by over 2 eV. The precursor's carbon has no sink in the model's main runs, so any that stays shuts the face, and limits the growth by assumption. A lack of deposition by the precursor alone, or a window's upper end, is therefore no sign that it's stable. In the other limit, if its carbon can also become graphite with no barrier, which may be too easy, the precursor alone first goes on depositing at 50 °C in rev-vdW-DF2. Only bare C atoms and chains become graphite, so any other fragments can jam the face, and delay that by over 100 K."}, {"member": "Mo(321)", "note": "No temperature can be given in rev-vdW-DF2 and r²SCAN+rVV10. Perhaps lower in RPBE. In the model all sites are alike, and each fragment and top has the best place that was found, so on this face every site can act as the step's edge, and the terraces have no paths of their own. As the precursor lands, a ligand already lets go of much of its hold on the metal, so its binding includes that, and its first barriers aren't those of the whole molecule. Whether a search finds such a form is partly chance, and can make similar precursors' binding differ by over 2 eV. The precursor's carbon has no sink in the model's main runs, so any that stays shuts the face, and limits the growth by assumption. A lack of deposition by the precursor alone, or a window's upper end, is therefore no sign that it's stable. Only bare C atoms and chains become graphite, so any other fragments can jam the face, and delay that by over 100 K. Near or below the simulated amounts of C*, DFT's layers rebuild the face or react, so their saturation is unsure, and a real face may go on reacting."}]}, {"quantity": "the lowest temperature at which one dose of the precursor by itself leaves a C atom a nm² in broken ligands, in K", "methods_and_checks": ["Our own mean-field simulations of thermal ALD on one face of the film, every 25 °C from 50 to 650 °C, with rate constants from plane-wave DFT: rev-vdW-DF2's structures and vibrations, and each functional's single points. Doses are 10 Pa of the precursor for 2 s and 100 Pa of each co-reactant for 10 s. optB88-vdW is close kin to rev-vdW-DF2, and RPBE has no dispersion, which can give a molecule a false barrier to landing. The model has only the film's own surface and buries free carbon only where a quantity says so, so it can miss the decomposition that ends a real window. It assumes that by-products never return, so that an uphill cycle can run, that a dose of Si or B limits itself, and that just one layer of a compound film can react in a cycle, and mixes freely. It also assumes that H and a co-reactant's own species don't crowd the precursor's, though in DFT's layers they do. Many windows rest on that, so a note gives rev-vdW-DF2's value with shared crowding where it differs. Each cycle has its own list of steps, whose choice can change a carbon-bearing precursor's growth hundreds of times, and decide whether there is any. A full layer can jam, since a step's products need their whole size in it, which can give a false lack of growth. Growth can be very sensitive to those sizes: making one residue 7% smaller cut one cycle's a hundredfold, and giving fragments that differ only in H their own sizes, in place of one, moved some onsets by over 200 K, in several functionals alike. Growth counts as the film's where it's near its composition, the precursor doesn't go on depositing with its residues, and no one foreign solid stays favoured, with over one atom a nm² of its foreign elements on the face, through all the doses (in unlimited growth, the precursor's) of the last cycle, or of most of the last ones where they swing. One usually is after some dose, so a real film may be impure. Growth doesn't count as self-limited where a longer dose of the precursor, or of a co-reactant with Al or Zn, was found to raise the deposit steeply, to several layers. All four functionals put every checked deposition from a halide, a carbonyl or RuO4 too far uphill, by about half of its enthalpy's mean size, so a lack of growth, or etching, may be false even where they agree. This model missed our pass mark against published processes (70% of each outcome right, and temperatures within 50 K, better than guessing their median and 75% in order). So did an earlier version, whose cases guided its changes. It ran at its own doses, on flat faces, and is fitted to no case, but wasn't built blind to any. Growth counted, self-limited or not, at any temperature that the paper tried, unless one foreign solid stayed favoured. The figures are rev-vdW-DF2's. Its new cases are too few for a pass. Of 6 processes that grew the metal, it grew it in 3, but all of those are just old cases with one more dose. In 6 that grew an oxide or a nitride, it grew no metal, but nothing else either. For 7 precursors, its temperatures of decomposition were a mean 219 K from the published ones (42% of the absolute temperature; +162 K with its sign), or 120 K (23%; +40 K) if their carbon can become graphite, against 85 K for guessing their median. Many of the published ones are only upper bounds, and one is disputed. On the old cases, which are no test of the changes, it grew the metal in 19 of the 24 that did (RPBE in 4, and rev-vdW-DF2 in 2 if every adsorbate crowds every other), and wrongly in 3 of the 11 that didn't. It was off by 78 K (16%; +58 K) in 18 lowest reported temperatures of growth, against 47 K for guessing, and by 267 K (50%; +255 K) in 8 of decomposition, or 126 K (24%; +37 K) with graphite, against 86 K. Temperatures outside 50 to 650 °C count as those ends, and without graphite 9 of the 15 precursors didn't decompose below 650 °C. Most of the processes that grew the metal burn the ligands of Ru, Rh or Ir, and none confirms the model's growth from a chloride, or of a silicide or an aluminide. The model also missed our pass mark on published processes for Co, Cu, Ni, Pt, W and four nitrides, with no silicide or aluminide among them. They were listed beforehand, but the model was then changed after runs on closely related cycles, and a few weren't calculated. In rev-vdW-DF2 it grew the metal in 13 of 15 that did (7 if every adsorbate crowds every other, and 4 in RPBE), though two of those were only a Cu precursor's own decomposition. The count stayed at 13 until more of nitrogen's steps were added, which made it 14, but that came after these results had been seen, so the gain is no test. It grew the metal in just 2 of 12 more that had been set aside as poorer tests. It grew a conducting nitride in 2 of 10 that did, and only from 450 °C. Of 28 that gave an oxide, another nitride or nothing, it wrongly grew the conductor in 11 (4 with that crowding), and nothing in 14. With O₂ or O₃ as the only co-reactant, all 12 processes of Co, Cu, Ni and W really gave oxides, but it gave the metal in 7. It was off by a mean 122 K (23% of the absolute temperature; +89 K with its sign) in 11 lowest reported temperatures of growth, most of all on the nitrides, against 79 K for guessing their median. In 11 temperatures of decomposition, many only bounds and none on Cu or Ni, it was off by 264 K (51%; +264 K), or 135 K (26%; +84 K) with graphite, against 66 K. Those figures count as 650 °C the 2 that didn't grow below that, and the 7 that didn't decompose (1 with graphite)."], "members": [{"member": "Mo(110)", "note": "None up to 923 K in RPBE. Perhaps lower in rev-vdW-DF2, r²SCAN+rVV10 and optB88-vdW. The precursor's carbon has no sink in the model's main runs, so any that stays shuts the face, and limits the growth by assumption. A lack of deposition by the precursor alone, or a window's upper end, is therefore no sign that it's stable. In the other limit, if its carbon can also become graphite with no barrier, which may be too easy, the precursor alone first goes on depositing at 200 °C in rev-vdW-DF2. Only bare C atoms and chains become graphite, so any other fragments can jam the face, and delay that by over 100 K."}, {"member": "Mo(111)", "note": "None up to 923 K in RPBE. Perhaps lower in rev-vdW-DF2, r²SCAN+rVV10 and optB88-vdW. As the precursor lands, a ligand already lets go of much of its hold on the metal, so its binding includes that, and its first barriers aren't those of the whole molecule. Whether a search finds such a form is partly chance, and can make similar precursors' binding differ by over 2 eV. The precursor's carbon has no sink in the model's main runs, so any that stays shuts the face, and limits the growth by assumption. A lack of deposition by the precursor alone, or a window's upper end, is therefore no sign that it's stable. In the other limit, if its carbon can also become graphite with no barrier, which may be too easy, the precursor alone first goes on depositing at 50 °C in rev-vdW-DF2. Only bare C atoms and chains become graphite, so any other fragments can jam the face, and delay that by over 100 K."}, {"member": "Mo(321)", "note": "Perhaps lower in RPBE. In the model all sites are alike, and each fragment and top has the best place that was found, so on this face every site can act as the step's edge, and the terraces have no paths of their own. As the precursor lands, a ligand already lets go of much of its hold on the metal, so its binding includes that, and its first barriers aren't those of the whole molecule. Whether a search finds such a form is partly chance, and can make similar precursors' binding differ by over 2 eV. The precursor's carbon has no sink in the model's main runs, so any that stays shuts the face, and limits the growth by assumption. A lack of deposition by the precursor alone, or a window's upper end, is therefore no sign that it's stable. Only bare C atoms and chains become graphite, so any other fragments can jam the face, and delay that by over 100 K. Near or below the simulated amounts of C*, DFT's layers rebuild the face or react, so their saturation is unsure, and a real face may go on reacting."}]}, {"quantity": "the lowest temperature at which the precursor by itself goes on depositing if its carbon can also become graphite with no barrier, in K", "methods_and_checks": ["Our own mean-field simulations of thermal ALD on one face of the film, every 25 °C from 50 to 650 °C, with rate constants from plane-wave DFT: rev-vdW-DF2's structures and vibrations, and each functional's single points. Doses are 10 Pa of the precursor for 2 s and 100 Pa of each co-reactant for 10 s. optB88-vdW is close kin to rev-vdW-DF2, and RPBE has no dispersion, which can give a molecule a false barrier to landing. The model has only the film's own surface and buries free carbon only where a quantity says so, so it can miss the decomposition that ends a real window. It assumes that by-products never return, so that an uphill cycle can run, that a dose of Si or B limits itself, and that just one layer of a compound film can react in a cycle, and mixes freely. It also assumes that H and a co-reactant's own species don't crowd the precursor's, though in DFT's layers they do. Many windows rest on that, so a note gives rev-vdW-DF2's value with shared crowding where it differs. Each cycle has its own list of steps, whose choice can change a carbon-bearing precursor's growth hundreds of times, and decide whether there is any. A full layer can jam, since a step's products need their whole size in it, which can give a false lack of growth. Growth can be very sensitive to those sizes: making one residue 7% smaller cut one cycle's a hundredfold, and giving fragments that differ only in H their own sizes, in place of one, moved some onsets by over 200 K, in several functionals alike. Growth counts as the film's where it's near its composition, the precursor doesn't go on depositing with its residues, and no one foreign solid stays favoured, with over one atom a nm² of its foreign elements on the face, through all the doses (in unlimited growth, the precursor's) of the last cycle, or of most of the last ones where they swing. One usually is after some dose, so a real film may be impure. Growth doesn't count as self-limited where a longer dose of the precursor, or of a co-reactant with Al or Zn, was found to raise the deposit steeply, to several layers. All four functionals put every checked deposition from a halide, a carbonyl or RuO4 too far uphill, by about half of its enthalpy's mean size, so a lack of growth, or etching, may be false even where they agree. This model missed our pass mark against published processes (70% of each outcome right, and temperatures within 50 K, better than guessing their median and 75% in order). So did an earlier version, whose cases guided its changes. It ran at its own doses, on flat faces, and is fitted to no case, but wasn't built blind to any. Growth counted, self-limited or not, at any temperature that the paper tried, unless one foreign solid stayed favoured. The figures are rev-vdW-DF2's. Its new cases are too few for a pass. Of 6 processes that grew the metal, it grew it in 3, but all of those are just old cases with one more dose. In 6 that grew an oxide or a nitride, it grew no metal, but nothing else either. For 7 precursors, its temperatures of decomposition were a mean 219 K from the published ones (42% of the absolute temperature; +162 K with its sign), or 120 K (23%; +40 K) if their carbon can become graphite, against 85 K for guessing their median. Many of the published ones are only upper bounds, and one is disputed. On the old cases, which are no test of the changes, it grew the metal in 19 of the 24 that did (RPBE in 4, and rev-vdW-DF2 in 2 if every adsorbate crowds every other), and wrongly in 3 of the 11 that didn't. It was off by 78 K (16%; +58 K) in 18 lowest reported temperatures of growth, against 47 K for guessing, and by 267 K (50%; +255 K) in 8 of decomposition, or 126 K (24%; +37 K) with graphite, against 86 K. Temperatures outside 50 to 650 °C count as those ends, and without graphite 9 of the 15 precursors didn't decompose below 650 °C. Most of the processes that grew the metal burn the ligands of Ru, Rh or Ir, and none confirms the model's growth from a chloride, or of a silicide or an aluminide. The model also missed our pass mark on published processes for Co, Cu, Ni, Pt, W and four nitrides, with no silicide or aluminide among them. They were listed beforehand, but the model was then changed after runs on closely related cycles, and a few weren't calculated. In rev-vdW-DF2 it grew the metal in 13 of 15 that did (7 if every adsorbate crowds every other, and 4 in RPBE), though two of those were only a Cu precursor's own decomposition. The count stayed at 13 until more of nitrogen's steps were added, which made it 14, but that came after these results had been seen, so the gain is no test. It grew the metal in just 2 of 12 more that had been set aside as poorer tests. It grew a conducting nitride in 2 of 10 that did, and only from 450 °C. Of 28 that gave an oxide, another nitride or nothing, it wrongly grew the conductor in 11 (4 with that crowding), and nothing in 14. With O₂ or O₃ as the only co-reactant, all 12 processes of Co, Cu, Ni and W really gave oxides, but it gave the metal in 7. It was off by a mean 122 K (23% of the absolute temperature; +89 K with its sign) in 11 lowest reported temperatures of growth, most of all on the nitrides, against 79 K for guessing their median. In 11 temperatures of decomposition, many only bounds and none on Cu or Ni, it was off by 264 K (51%; +264 K), or 135 K (26%; +84 K) with graphite, against 66 K. Those figures count as 650 °C the 2 that didn't grow below that, and the 7 that didn't decompose (1 with graphite)."], "members": [{"member": "Mo(110)", "note": "No temperature can be given in RPBE. The precursor's carbon has no sink in the model's main runs, so any that stays shuts the face, and limits the growth by assumption. A lack of deposition by the precursor alone, or a window's upper end, is therefore no sign that it's stable. In the other limit, if its carbon can also become graphite with no barrier, which may be too easy, the precursor alone first goes on depositing at 200 °C in rev-vdW-DF2. Only bare C atoms and chains become graphite, so any other fragments can jam the face, and delay that by over 100 K.", "r²SCAN+rVV10": 523.0}, {"member": "Mo(111)", "note": "No temperature can be given in RPBE. Perhaps lower in rev-vdW-DF2 and r²SCAN+rVV10. As the precursor lands, a ligand already lets go of much of its hold on the metal, so its binding includes that, and its first barriers aren't those of the whole molecule. Whether a search finds such a form is partly chance, and can make similar precursors' binding differ by over 2 eV. The precursor's carbon has no sink in the model's main runs, so any that stays shuts the face, and limits the growth by assumption. A lack of deposition by the precursor alone, or a window's upper end, is therefore no sign that it's stable. In the other limit, if its carbon can also become graphite with no barrier, which may be too easy, the precursor alone first goes on depositing at 50 °C in rev-vdW-DF2. Only bare C atoms and chains become graphite, so any other fragments can jam the face, and delay that by over 100 K."}, {"member": "Mo(321)", "note": "Perhaps lower in RPBE. In the model all sites are alike, and each fragment and top has the best place that was found, so on this face every site can act as the step's edge, and the terraces have no paths of their own. As the precursor lands, a ligand already lets go of much of its hold on the metal, so its binding includes that, and its first barriers aren't those of the whole molecule. Whether a search finds such a form is partly chance, and can make similar precursors' binding differ by over 2 eV. The precursor's carbon has no sink in the model's main runs, so any that stays shuts the face, and limits the growth by assumption. A lack of deposition by the precursor alone, or a window's upper end, is therefore no sign that it's stable. Only bare C atoms and chains become graphite, so any other fragments can jam the face, and delay that by over 100 K. Near or below the simulated amounts of C*, DFT's layers rebuild the face or react, so their saturation is unsure, and a real face may go on reacting."}]}, {"quantity": "the width of the film's window of self-limited growth up to 400 °C, in K (25 for each temperature in it)", "methods_and_checks": ["Our own mean-field simulations of thermal ALD on one face of the film, every 25 °C from 50 to 650 °C, with rate constants from plane-wave DFT: rev-vdW-DF2's structures and vibrations, and each functional's single points. Doses are 10 Pa of the precursor for 2 s and 100 Pa of each co-reactant for 10 s. optB88-vdW is close kin to rev-vdW-DF2, and RPBE has no dispersion, which can give a molecule a false barrier to landing. The model has only the film's own surface and buries free carbon only where a quantity says so, so it can miss the decomposition that ends a real window. It assumes that by-products never return, so that an uphill cycle can run, that a dose of Si or B limits itself, and that just one layer of a compound film can react in a cycle, and mixes freely. It also assumes that H and a co-reactant's own species don't crowd the precursor's, though in DFT's layers they do. Many windows rest on that, so a note gives rev-vdW-DF2's value with shared crowding where it differs. Each cycle has its own list of steps, whose choice can change a carbon-bearing precursor's growth hundreds of times, and decide whether there is any. A full layer can jam, since a step's products need their whole size in it, which can give a false lack of growth. Growth can be very sensitive to those sizes: making one residue 7% smaller cut one cycle's a hundredfold, and giving fragments that differ only in H their own sizes, in place of one, moved some onsets by over 200 K, in several functionals alike. Growth counts as the film's where it's near its composition, the precursor doesn't go on depositing with its residues, and no one foreign solid stays favoured, with over one atom a nm² of its foreign elements on the face, through all the doses (in unlimited growth, the precursor's) of the last cycle, or of most of the last ones where they swing. One usually is after some dose, so a real film may be impure. Growth doesn't count as self-limited where a longer dose of the precursor, or of a co-reactant with Al or Zn, was found to raise the deposit steeply, to several layers. All four functionals put every checked deposition from a halide, a carbonyl or RuO4 too far uphill, by about half of its enthalpy's mean size, so a lack of growth, or etching, may be false even where they agree. This model missed our pass mark against published processes (70% of each outcome right, and temperatures within 50 K, better than guessing their median and 75% in order). So did an earlier version, whose cases guided its changes. It ran at its own doses, on flat faces, and is fitted to no case, but wasn't built blind to any. Growth counted, self-limited or not, at any temperature that the paper tried, unless one foreign solid stayed favoured. The figures are rev-vdW-DF2's. Its new cases are too few for a pass. Of 6 processes that grew the metal, it grew it in 3, but all of those are just old cases with one more dose. In 6 that grew an oxide or a nitride, it grew no metal, but nothing else either. For 7 precursors, its temperatures of decomposition were a mean 219 K from the published ones (42% of the absolute temperature; +162 K with its sign), or 120 K (23%; +40 K) if their carbon can become graphite, against 85 K for guessing their median. Many of the published ones are only upper bounds, and one is disputed. On the old cases, which are no test of the changes, it grew the metal in 19 of the 24 that did (RPBE in 4, and rev-vdW-DF2 in 2 if every adsorbate crowds every other), and wrongly in 3 of the 11 that didn't. It was off by 78 K (16%; +58 K) in 18 lowest reported temperatures of growth, against 47 K for guessing, and by 267 K (50%; +255 K) in 8 of decomposition, or 126 K (24%; +37 K) with graphite, against 86 K. Temperatures outside 50 to 650 °C count as those ends, and without graphite 9 of the 15 precursors didn't decompose below 650 °C. Most of the processes that grew the metal burn the ligands of Ru, Rh or Ir, and none confirms the model's growth from a chloride, or of a silicide or an aluminide. The model also missed our pass mark on published processes for Co, Cu, Ni, Pt, W and four nitrides, with no silicide or aluminide among them. They were listed beforehand, but the model was then changed after runs on closely related cycles, and a few weren't calculated. In rev-vdW-DF2 it grew the metal in 13 of 15 that did (7 if every adsorbate crowds every other, and 4 in RPBE), though two of those were only a Cu precursor's own decomposition. The count stayed at 13 until more of nitrogen's steps were added, which made it 14, but that came after these results had been seen, so the gain is no test. It grew the metal in just 2 of 12 more that had been set aside as poorer tests. It grew a conducting nitride in 2 of 10 that did, and only from 450 °C. Of 28 that gave an oxide, another nitride or nothing, it wrongly grew the conductor in 11 (4 with that crowding), and nothing in 14. With O₂ or O₃ as the only co-reactant, all 12 processes of Co, Cu, Ni and W really gave oxides, but it gave the metal in 7. It was off by a mean 122 K (23% of the absolute temperature; +89 K with its sign) in 11 lowest reported temperatures of growth, most of all on the nitrides, against 79 K for guessing their median. In 11 temperatures of decomposition, many only bounds and none on Cu or Ni, it was off by 264 K (51%; +264 K), or 135 K (26%; +84 K) with graphite, against 66 K. Those figures count as 650 °C the 2 that didn't grow below that, and the 7 that didn't decompose (1 with graphite)."], "members": [{"member": "Mo(110)", "note": "The precursor's carbon has no sink in the model's main runs, so any that stays shuts the face, and limits the growth by assumption. A lack of deposition by the precursor alone, or a window's upper end, is therefore no sign that it's stable. In the other limit, if its carbon can also become graphite with no barrier, which may be too easy, the precursor alone first goes on depositing at 200 °C in rev-vdW-DF2. Only bare C atoms and chains become graphite, so any other fragments can jam the face, and delay that by over 100 K. Near or below the simulated amounts of CN*, NH* and N*, DFT's layers rebuild the face or react, so their saturation is unsure, and a real face may go on reacting.", "rev-vdW-DF2": 0.0, "r²SCAN+rVV10": 0.0, "optB88-vdW": 0.0, "RPBE": 0.0}, {"member": "Mo(111)", "note": "As the precursor lands, a ligand already lets go of much of its hold on the metal, so its binding includes that, and its first barriers aren't those of the whole molecule. Whether a search finds such a form is partly chance, and can make similar precursors' binding differ by over 2 eV. The precursor's carbon has no sink in the model's main runs, so any that stays shuts the face, and limits the growth by assumption. A lack of deposition by the precursor alone, or a window's upper end, is therefore no sign that it's stable. In the other limit, if its carbon can also become graphite with no barrier, which may be too easy, the precursor alone first goes on depositing at 50 °C in rev-vdW-DF2. Only bare C atoms and chains become graphite, so any other fragments can jam the face, and delay that by over 100 K. Growth counts as self-limited at 400 to 425 °C in rev-vdW-DF2; 100 and 425 to 475 °C in r²SCAN+rVV10, though it's unlimited at a lower temperature. Only thresholds tell the two apart, so it may still rise in step with the dose. At 350 °C in optB88-vdW, where no growth is given, Mo starts to deposit within 200 more cycles, though perhaps not as the pure film. A functional was run so long at one temperature at most, so growth may start late at others too. Near or below the simulated amounts of N*, DFT's layers rebuild the face or react, so their saturation is unsure, and a real face may go on reacting.", "rev-vdW-DF2": 0.0, "r²SCAN+rVV10": 0.0, "optB88-vdW": 0.0, "RPBE": 0.0}, {"member": "Mo(321)", "note": "In the model all sites are alike, and each fragment and top has the best place that was found, so on this face every site can act as the step's edge, and the terraces have no paths of their own. As the precursor lands, a ligand already lets go of much of its hold on the metal, so its binding includes that, and its first barriers aren't those of the whole molecule. Whether a search finds such a form is partly chance, and can make similar precursors' binding differ by over 2 eV. The precursor's carbon has no sink in the model's main runs, so any that stays shuts the face, and limits the growth by assumption. A lack of deposition by the precursor alone, or a window's upper end, is therefore no sign that it's stable. Only bare C atoms and chains become graphite, so any other fragments can jam the face, and delay that by over 100 K. Near or below the simulated amounts of C* and N*, DFT's layers rebuild the face or react, so their saturation is unsure, and a real face may go on reacting.", "rev-vdW-DF2": 0.0, "r²SCAN+rVV10": 0.0, "optB88-vdW": 0.0, "RPBE": 0.0}], "agreement": {"margin": 25.0, "all methods but RPBE": {"on_each_member's_sign": {"agree": 0, "disagree": 0, "too_close_to_tell": 3}, "on_each_pair's_order": {"agree": 0, "disagree": 0, "too_close_to_tell": 3}}, "all methods": {"on_each_member's_sign": {"agree": 0, "disagree": 0, "too_close_to_tell": 3}, "on_each_pair's_order": {"agree": 0, "disagree": 0, "too_close_to_tell": 3}}, "r²SCAN+rVV10 against rev-vdW-DF2": {"on_each_member's_sign": {"agree": 0, "disagree": 0, "too_close_to_tell": 3}, "on_each_pair's_order": {"agree": 0, "disagree": 0, "too_close_to_tell": 3}, "mean_difference": 0.0, "mean_absolute_difference_as_percent_of_the_mean_size": null, "mean_absolute_difference_in_changes_between_members_as_percent_of_their_mean_size": null}, "optB88-vdW against rev-vdW-DF2": {"on_each_member's_sign": {"agree": 0, "disagree": 0, "too_close_to_tell": 3}, "on_each_pair's_order": {"agree": 0, "disagree": 0, "too_close_to_tell": 3}, "mean_difference": 0.0, "mean_absolute_difference_as_percent_of_the_mean_size": null, "mean_absolute_difference_in_changes_between_members_as_percent_of_their_mean_size": null}, "RPBE against rev-vdW-DF2": {"on_each_member's_sign": {"agree": 0, "disagree": 0, "too_close_to_tell": 3}, "on_each_pair's_order": {"agree": 0, "disagree": 0, "too_close_to_tell": 3}, "mean_difference": 0.0, "mean_absolute_difference_as_percent_of_the_mean_size": null, "mean_absolute_difference_in_changes_between_members_as_percent_of_their_mean_size": null}}}]}